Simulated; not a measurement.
{"property": "migration barrier, by several methods", "host": "SiGe", "host_structure": "ordered zinc-blende", "defect": "interstitial F", "charge": 1, "unpaired_electrons": 0, "definition": "The highest point of the lowest path that was found on which the guest can travel without end in at least one direction, counted from the defect's lowest form (a form is a relaxed local minimum), at a fixed charge and spin. As for diffusion in equilibrium, the path needn't pass through that form, though a guest that starts there has to get out of it first. The guest may take a host atom's site while that atom stays beside it (within 3.3 Å for the lowest form, unless the path has a lower one, and about 4.7 Å on the way, or 0.3 Å more in the larger cell). It leaves out the energy to form the defect, and any trapping at others. That path is r²SCAN's, for travel in all three dimensions. A rough first look in r²SCAN tried the charges +1 and −1. This one was taken as the lowest of those over part of the gap. It needn't be the stable one at a given Fermi level.", "in_every_method": "The structures are r²SCAN's, in fixed supercells on the host's r²SCAN lattice, and the other methods' values are at those. A method shares the doubts of those that it builds on. There is no zero-point, thermal or spin–orbit term, and the two functionals have no added dispersion term. The values are for supercells with no spin polarisation, and a state with opposite moments on two parts of the defect can be lower. A charged cell has a uniform background, and no correction, which would nearly cancel in a barrier.", "check_against_measurements": "The measured barriers were of guests and vacancies, mostly in silicon, all under 2.1 eV, and none of a halogen. RPA+ and CCSD(T) came no nearer than r²SCAN. The search can miss a lower form or path, which no later method would mend, and a measured barrier can include trapping or be along a harder direction.", "methods": [{"method": "r²SCAN", "program": "dft", "how": "Plane-wave PAW DFT, on the host's r²SCAN lattice, with the supercell fixed and all atoms free. Forms were relaxed from many starts and joined by climbing-image elastic bands, in r²SCAN at 420 eV, in 64 sites with 2×2×2 k-points. The search then went on from its low forms and hops in 216 sites with one mean-value k-point. In all it took 69 relaxations and 56 bands in r²SCAN. r²SCAN's barrier is from single points on the deciding structures, at 520 eV with 2×2×2 k-points. Those runs were made earlier, and aren't among the times below.", "known_error": "It missed 20 measured barriers in covalent semiconductors by 0.11 eV on average (at worst 0.75 too low).", "doubts": ["Some of these results are doubtful; see the notes after them."], "barrier_eV": 1.07, "notes_on_the_results": {"doubts": ["At the lowest form or the saddle a carrier is only weakly bound, and spreads over much of the supercell."]}}, {"method": "HSE06", "program": "dft", "how": "r²SCAN's value, plus the change from r²SCAN to HSE06 in self-consistent single points, in 64 sites at 520 eV with 2×2×2 k-points.", "known_error": "It missed 20 measured barriers in covalent semiconductors by 0.14 eV on average (at worst 0.76 too low).", "barrier_eV": 1.33}, {"method": "RPA+ on r²SCAN's orbitals", "program": "dft", "how": "r²SCAN's value, plus the change from r²SCAN to exact exchange with random-phase correlation and a local short-range correction, evaluated once on r²SCAN's orbitals. That is for the whole cell of 64 sites at 500 eV, without the cores' correlation, at the one k-point (½, ½, 0).", "known_error": "It missed 19 measured barriers in covalent semiconductors by 0.11 eV on average (at worst 0.78 too low). Another k-point moved its change by up to 0.24 eV in a test with a small gap, and by 0.03 or less in four others.", "doubts": ["Some of these results are doubtful; see the notes after them."], "barrier_eV": 1.22, "each_run_with_its_scf": ["17.0 minutes on 32 vCPUs, with 18 GiB", "16.8 minutes on 32 vCPUs, with 18 GiB"], "notes_on_the_results": {"doubts": ["r²SCAN's gap at that k-point is only 0.36 eV in one structure, and the RPA is unsure at small gaps."]}}, {"method": "RPA+ on HSE06's orbitals", "program": "dft", "how": "HSE06's value, plus the change from HSE06 to exact exchange with random-phase correlation and a local short-range correction, evaluated once on HSE06's orbitals. That is for the whole cell of 64 sites at 500 eV, without the cores' correlation, at the one k-point (½, ½, 0).", "known_error": "It missed 20 measured barriers in covalent semiconductors by 0.11 eV on average (at worst 0.77 too low). Other k-points moved its change by up to 0.05 eV in five hops in Si and Ge.", "doubts": ["Some of these results are doubtful; see the notes after them."], "barrier_eV": 1.25, "each_run_with_its_scf": ["19.8 minutes on 32 vCPUs, with 23 GiB", "19.3 minutes on 32 vCPUs, with 23 GiB"], "notes_on_the_results": {"doubts": ["The program warned of gap_may_close, as given below."]}}, {"method": "CCSD(T) embedded in RPA+", "program": "dft", "how": "The value in RPA+ on HSE06's orbitals, plus the change when coupled cluster with singles, doubles and perturbative triples replaces it for 26 electrons on and around 1 F, 2 Si and 1 Ge, in the same cell and at the same k-point. It keeps about 8 to 11 virtual natural orbitals for each occupied one, with an MP2 correction for more. The rest of the crystal stays in RPA+.", "known_error": "It missed 20 measured barriers in covalent semiconductors by 0.11 eV on average (at worst 0.73 too low). A larger region or more virtual orbitals moved it by up to 0.03 eV in five simple closed-shell hops.", "doubts": ["Some of these results are doubtful; see the notes after them."], "barrier_eV": 1.39, "each_run_with_its_scf_and_rpa": ["36.5 minutes on 32 vCPUs, with 26 GiB", "33.9 minutes on 32 vCPUs, with 26 GiB"], "notes_on_the_results": {"doubts": ["The region's orbitals weren't clearly set apart from the rest in both structures, so the two regions may not be alike.", "The program warned of embedding_orbital_count_uncertain and gap_may_close, as given below."]}}], "warnings_in_those_runs": {"gap_may_close": "In an SCF for embedding: The band gap may be spurious or overestimated because this calculation uses exact exchange with too few k-points.", "correlation_precision": "With these settings, the correlated method runs partly below double precision.", "embedding_orbital_count_uncertain": "The ccsd_t region doesn't have a well-defined number of occupied orbitals, so its energy can jump between runs."}, "structures": {"about": "r²SCAN's places in the smaller cell, in Å, of the atoms near the change, at the minimum and then at the saddle, where like atoms are paired by nearness. The saddle needn't lie beside the minimum, so the arrows needn't show a single hop, and an atom's periodic image may be nearer to the guest than the place that is shown. A star marks CCSD(T)'s region.", "unit_cell_ang": [[5.545, 0.0, 0.0], [0.0, 5.545, 0.0], [0.0, 0.0, 5.545]], "supercell_ang": [[0.0, 0.0, 11.09], [11.09, 0.0, 0.0], [0.0, 11.09, 0.0]], "atoms": ["F* 0.00 0.00 0.00 → 0.60 1.28 -0.20", "Si* -0.87 0.77 1.22 → -0.55 0.73 0.94", "Ge* 1.22 -1.33 -0.81 → 0.97 -1.18 -0.57", "Si* 2.33 0.44 -1.93 → 2.27 0.40 -1.87", "Si -0.58 3.23 -1.78 → -0.60 3.22 -1.81", "Ge 0.81 1.91 2.42 → 0.81 1.92 2.51", "Ge -2.11 1.99 -0.39 → -2.11 1.91 -0.41", "Si 2.19 3.22 0.95 → 2.20 3.22 1.00", "Ge 0.80 1.82 -3.18 → 0.82 1.82 -3.18", "Ge 3.59 1.83 -0.42 → 3.58 1.82 -0.42", "Si -0.57 -2.43 -1.91 → -0.63 -2.36 -1.83", "Ge -2.01 -0.93 2.40 → -1.86 -0.94 2.26"]}, "run_times": ["r²SCAN single point, in the DFT code, 2 runs (65 atoms): 19 to 22 s each on 16 vCPUs (AMD EPYC).", "HSE06 single point, in the DFT code, 2 runs (65 atoms): 118 to 180 s each on 16 vCPUs (AMD EPYC).", "RPA+ single point on r²SCAN's orbitals, in the DFT code, 2 runs (65 atoms): 1,008 to 1,020 s each on 32 vCPUs (AMD EPYC).", "RPA+ single point on HSE06's orbitals, in the DFT code, 2 runs (65 atoms): 1,162 to 1,191 s each on 32 vCPUs (AMD EPYC).", "CCSD(T) within RPA+ single point on HSE06's orbitals, in the DFT code, 3 runs (65 atoms): 1,904 to 2,194 s each on 32 vCPUs (AMD EPYC)."]}